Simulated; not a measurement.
{"material": "amorphous Si₆₄Al₃₆ oxynitride with 13% N", "family": "silicate, aluminate and oxynitride glasses", "design": {"Al": 36, "Mg": 0, "Sr": 0, "La": 0, "Y": 0, "Sc": 0, "Ta": 0, "Ti": 0, "nitrogen": 13}, "nominal_atomic_percent": {"Si": 23.63, "Al": 13.29, "O": 54.88, "N": 8.2}, "method": "One small cell of this glass, which a learned potential quenched from the melt. r²SCAN in the DFT code relaxed the atoms without spin, in a cell whose volume the potential had set, and HSE06 was run on the result. A gap lies between a cell's highest filled and lowest empty levels at Γ, so tail and defect states count. The formation energy is from the elements' crystals and O₂ and N₂ molecules, with no correction. The quench is many orders of magnitude faster than any real melt's, and the glass has no hydrogen or pores, so a deposited film may be denser or lighter. This composition may crystallise, unmix or lose nitrogen when it is really melted.", "check_against_measurements": "None of these values has been checked against measurements.", "atoms_in_the_cell": {"Al": 11, "N": 7, "O": 44, "Si": 19}, "shows_crystalline_order": false, "formation_energy_ev_per_atom": -2.641, "r2scan_gap_ev": 3.83, "hse06_gap_ev": 4.82, "relaxation": {"converged": true, "steps": 8, "energy_change_ev": -0.093, "largest_force_left_ev_per_angstrom": 0.038}, "structure_from_the_learned_potential": {"cubic_cell_side_angstrom": 10.234, "positions_angstrom": {"Al": [[6.971, 7.662, 9.866], [6.454, 9.495, 8.126], [7.169, 1.165, 2.824], [7.023, 4.493, 2.639], [4.448, 6.397, 8.979], [5.966, 0.912, 5.723], [2.451, 4.583, 9.226], [4.169, 9.055, 0.343], [1.726, 7.86, 8.798], [3.896, 3.55, 2.004], [7.085, 4.579, 9.705]], "N": [[3.792, 4.047, 7.966], [0.842, 3.963, 9.884], [2.748, 9.243, 9.38], [9.744, 2.307, 7.557], [6.157, 3.001, 9.299], [7.673, 1.617, 5.819], [7.503, 0.685, 8.511]], "O": [[4.212, 7.258, 0.434], [5.762, 9.412, 6.4], [1.169, 1.144, 9.595], [1.409, 3.988, 6.719], [9.058, 9.716, 6.768], [7.941, 8.139, 0.932], [7.708, 5.758, 3.695], [8.663, 6.988, 6.084], [9.813, 10.049, 0.963], [6.176, 6.921, 5.486], [3.312, 5.315, 5.423], [6.188, 6.105, 9.442], [7.286, 4.486, 5.801], [0.32, 2.336, 1.712], [4.196, 9.582, 2.022], [2.575, 6.322, 8.787], [5.158, 1.734, 7.026], [7.539, 2.861, 3.512], [1.808, 6.837, 1.325], [5.68, 0.767, 3.883], [9.548, 3.542, 5.105], [8.985, 2.163, 10.01], [0.183, 7.832, 8.024], [8.176, 9.972, 2.957], [3.771, 7.831, 5.133], [8.576, 4.516, 8.745], [3.824, 1.866, 2.291], [5.722, 8.994, 9.651], [3.32, 2.699, 5.546], [7.685, 8.115, 8.249], [6.917, 1.272, 1.093], [5.327, 4.218, 2.586], [2.484, 0.609, 7.149], [4.715, 7.439, 7.616], [0.999, 1.636, 5.348], [3.828, 6.35, 2.928], [3.754, 1.605, 9.209], [7.656, 4.53, 1.067], [9.938, 7.91, 2.541], [0.023, 5.177, 2.155], [3.609, 4.877, 0.453], [2.226, 4.025, 2.212], [3.222, 0.355, 4.458], [1.51, 6.681, 3.966]], "Si": [[3.341, 6.262, 1.391], [0.037, 1.272, 0.516], [8.551, 1.035, 7.188], [2.52, 0.581, 8.815], [5.065, 7.864, 6.125], [3.038, 4.058, 6.4], [7.971, 3.146, 5.114], [9.028, 8.126, 7.239], [4.169, 0.548, 3.101], [4.78, 2.612, 8.341], [7.211, 1.744, 9.821], [9.686, 3.398, 8.963], [3.088, 6.538, 4.377], [0.676, 6.634, 2.541], [0.811, 3.902, 1.442], [2.546, 1.254, 5.636], [0.321, 2.879, 6.164], [7.529, 6.054, 5.257], [8.904, 9.003, 1.888]]}}, "structure_relaxed_by_dft": {"cubic_cell_side_angstrom": 10.234, "positions_angstrom": {"Al": [[6.97, 7.657, 9.889], [6.473, 9.48, 8.141], [7.189, 1.165, 2.843], [7.035, 4.511, 2.638], [4.444, 6.33, 9.014], [5.958, 0.891, 5.732], [2.431, 4.592, 9.201], [4.164, 9.064, 0.345], [1.737, 7.874, 8.774], [3.914, 3.534, 2.054], [7.1, 4.57, 9.714]], "N": [[3.795, 4.039, 7.95], [0.836, 3.965, 9.865], [2.753, 9.26, 9.363], [9.75, 2.306, 7.542], [6.159, 2.996, 9.315], [7.659, 1.615, 5.833], [7.5, 0.686, 8.523]], "O": [[4.198, 7.281, 0.428], [5.745, 9.385, 6.44], [1.156, 1.15, 9.597], [1.422, 3.982, 6.689], [9.046, 9.709, 6.765], [7.936, 8.137, 0.956], [7.729, 5.777, 3.692], [8.669, 6.984, 6.086], [9.789, 10.066, 0.962], [6.173, 6.898, 5.489], [3.327, 5.307, 5.389], [6.195, 6.096, 9.477], [7.282, 4.483, 5.805], [0.324, 2.353, 1.704], [4.19, 9.584, 2.032], [2.552, 6.325, 8.759], [5.14, 1.704, 7.036], [7.526, 2.874, 3.521], [1.794, 6.831, 1.317], [5.678, 0.766, 3.893], [9.539, 3.543, 5.098], [8.972, 2.192, 10.0], [0.189, 7.841, 8.015], [8.175, 9.963, 2.986], [3.767, 7.815, 5.144], [8.569, 4.514, 8.722], [3.797, 1.858, 2.323], [5.73, 9.002, 9.662], [3.347, 2.701, 5.526], [7.697, 8.107, 8.268], [6.922, 1.268, 1.109], [5.335, 4.224, 2.601], [2.453, 0.659, 7.159], [4.703, 7.366, 7.628], [1.018, 1.663, 5.313], [3.827, 6.368, 2.906], [3.749, 1.619, 9.232], [7.677, 4.51, 1.072], [9.943, 7.92, 2.539], [0.018, 5.174, 2.149], [3.648, 4.936, 0.373], [2.254, 4.066, 2.151], [3.239, 0.335, 4.494], [1.51, 6.667, 3.955]], "Si": [[3.327, 6.275, 1.372], [0.022, 1.286, 0.513], [8.549, 1.028, 7.197], [2.512, 0.607, 8.817], [5.06, 7.823, 6.151], [3.05, 4.055, 6.372], [7.96, 3.138, 5.118], [9.027, 8.122, 7.233], [4.163, 0.543, 3.119], [4.796, 2.606, 8.344], [7.218, 1.741, 9.838], [9.679, 3.399, 8.943], [3.088, 6.539, 4.354], [0.666, 6.629, 2.535], [0.815, 3.915, 1.423], [2.551, 1.268, 5.637], [0.325, 2.881, 6.144], [7.538, 6.046, 5.259], [8.897, 9.012, 1.903]]}}, "run_times": ["a learned potential's quench at 7 K/ps in LAMMPS, 4 melts to a run, 4 runs (398 to 401 atoms): 4,184 to 5,324 s each on 4 vCPUs (AMD EPYC).", "a learned potential's quench of 6 small cells in LAMMPS (81 atoms): 309 s on 4 vCPUs (AMD EPYC).", "r²SCAN relaxation, 6 runs (79 to 81 atoms): 14 to 48 s each on 16 vCPUs (AMD EPYC, Intel Xeon).", "r²SCAN single point, 6 runs (79 to 81 atoms): 6 to 17 s each on 16 vCPUs (AMD EPYC, Intel Xeon).", "HSE06 single point, 6 runs (79 to 81 atoms): 16 to 50 s each on 16 vCPUs (AMD EPYC, Intel Xeon)."]}